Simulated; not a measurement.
{"property": "local vibrational modes of a defect", "host": "α-quartz SiO₂", "formula": "SiO2", "defect": "Mg on a site of Si paired with N on a site of O", "symbol": "Mg_Si–N_O", "charge": "+1", "space_group_of_the_host": "P3_221", "series": ["Local modes of N on a site of O paired with another defect, in α-quartz SiO₂", "Local modes of Mg_Si–N_O in α-quartz SiO₂, by charge", "Local modes of Mg_Si–N_O(+1) across hosts"], "method": "Every value is calculated by DFT, and not measured, in the plane-wave PAW program VASP 6.6.1, and is in the meta-GGA r²SCAN unless it's under another method's name. The cell has 72 sites, on the lattice of r²SCAN in our DFT code, with one mean-value k-point, a cutoff of 500 eV and the PAW files Mg, N_GW_new, O_GW_new and Si. Its charge has a uniform background, and its forces no correction for that. Each run began with a rough one in PBEsol, from neutral atoms, whose mismatch in charge can set off a BRMIX warning there. The form and spin that it starts from were the lowest at this charge in HSE06, in a search of many sites, shapes and spins in our DFT code, on an earlier build, in which this charge is stable for some Fermi levels. That leaves out states whose carrier spreads into the host's bands. Such a search misses a lower form in about 4% of cases. r²SCAN relaxed that start, and moved the light atom (N#1) by ±0.02 Å along three axes. The other force constants began as the perfect supercell's in r²SCAN, with guessed springs for new bonds. Those that a local mode needs were then calculated, by further moves along it, until at least 95% of it lay along calculated moves. That analysis is by our own code. To compare methods, the screened hybrid HSE06 and the GGAs PBEsol and RPBE were each set to relax the defect in that cell, and to move it there along the highest of those modes, up to three (only the highest of a degenerate set), allowing for a small change in their shape. All keep that one lattice. Each method's own would change its values. There is no dispersion term, spin–orbit coupling, temperature or zero-point expansion of the lattice.", "lab_check": "For modes of heavier atoms, r²SCAN passed a check against 45 measured lines in semiconductors, with none in an oxide. It found no mode for one. Its harmonic values of the rest were 2.0% off on average and 9% at worst, and its changes between defects in one host were 8% off, with the right sign in 269 of the 270 that were over 3%. HSE06 was about 2% off, and PBEsol and RPBE 3 to 4% too low. Over both H and heavier atoms, 45 isotope shifts were 4.6% off. Most of the measured lines were read in abstracts, reviews and tables, and no mode in a gap of the host's bands was among them.", "known_error": "In 95 defects in oxides, nitrides and other crystals with wide gaps, a cell of about twice this size changed local modes by 0.5% on average and 2.6% at most, but for one that relaxed otherwise. A 2×2×2 k-mesh changed those of about 120 defects by 0.2% on average and 3% at most. Harder PAW files at 950 eV changed 115 defects' modes by 0.5% on average and 7% at most. Moving every atom changed three defects' by at most 0.2%. A mode near a band's edge can count as local in one cell and not in another, and one can be missed if it's weakly localised, above all in a gap, or if it lies mostly on a displaced neighbour. Under 1,000 cm⁻¹ HSE06's values, which come from its forces, are now and then rough. ", "definitions": "A local mode here lies outside the perfect crystal's phonon bands (over 1% above their top, or in a gap and 2.5% clear of them), and has at least 30% of its kinetic energy on the light atoms and their neighbours. The defect's other atoms may have modes of their own, which are given apart, and only where they were calculated and lie over 2% above the bands. The point group is that of the atoms within about 3 Å of the defect, to 0.05 Å. Modes that it makes degenerate are given as one, at their mean, since the cell's shape and its k-points can split them, and can lower the point group too. Wavenumbers are harmonic unless they're called anharmonic, and are for each element's commonest isotope. Whether a mode shows in infrared absorption or Raman scattering isn't calculated. A light atom's force constants and own wavenumbers are with every other atom held, along its three principal axes, and aren't lines of a spectrum. Its quartiles are those of the wavenumbers among which its kinetic energy along that axis is shared once all atoms move. Inside the host's bands these are rough, since they rest mostly on the perfect crystal's force constants, and are no sharp lines. A small v is a vacancy.", "structure_in_r²SCAN": {"shape": "One Mg lies between the sites, with 4 O at 1.84 to 2.25 Å. One N lies 0.79 Å from a 2-fold site of O, with 1 O at 1.26 Å and 1 Si at 1.91 Å. A 4-fold site of Si is empty, 2.12 Å from the Mg and 1.31 Å from the N. Those two atoms are 3.37 Å apart.", "point_group": "C1", "atoms_Å": {"N#1": "0.000 0.000 0.000", "O#2": "-0.556 -0.033 1.129", "Si#3": "1.248 -1.051 -1.000", "O#4": "-1.401 1.847 3.113", "Mg#5": "1.373 3.006 0.661"}, "largest_force_left_eV/Å": 0.008}, "electrons_in_r²SCAN": {"net_spin_μB": 2, "moments_in_the_atoms'_spheres_μB": {"N#1": 1.04, "O#2": 0.4}, "least_gap_within_one_spin_at_the_k_point_eV": 1.91, "energies_of_other_net_spins_above_it_unrelaxed_eV": {"0 μB, with every electron paired (opposed spins weren't tried, and may lie lower)": 0.8, "4 μB": 6.07}}, "top_of_the_host's_phonon_bands_in_r²SCAN": "1226 cm⁻¹, from the force constants of a perfect cell of 144 sites. Those lack the long-range field of the longest longitudinal optical waves, which may lie higher, or in a gap. Without that field a gap among the optical bands can also close, and a mode in it then isn't listed.", "local_modes": [{"r²SCAN_wavenumber_cm⁻¹": 1448, "degeneracy": 1, "lies": "18% above the host's phonon bands", "motion": "It mainly stretches O#2–N#1.", "shares_of_its_kinetic_energy": {"N#1": 0.55, "O#2": 0.43}, "moves_for_a_longest_of_1": {"N#1": "0.47 -0.07 -0.88", "O#2": "-0.39 0.02 0.73", "Si#3": "-0.04 0.03 0.02", "O#4": "-0.01 -0.04 -0.04"}, "changes_of_bonds_with_those_moves": {"N#1–O#2": 1.82, "N#1–Si#3": -0.86}, "direction_of_N#1's_move": "28° from the c axis", "isotopes_in_r²SCAN": [{"change": "¹⁵N in place of ¹⁴N at N#1", "wavenumber_cm⁻¹": 1421, "shift_cm⁻¹": -26.7}, {"change": "¹⁸O in place of ¹⁶O at O#2", "wavenumber_cm⁻¹": 1413, "shift_cm⁻¹": -35.1}], "by_method_cm⁻¹": {"r²SCAN": 1448, "HSE06": 1569, "PBEsol": 1374, "RPBE": 1333}, "methods'_range_as_%_of_their_mean": 16.5}], "light_atoms_in_r²SCAN": [{"atom": "N#1", "neighbours_Å": {"O#2": 1.259, "Si#3": 1.914}, "angle_between_them_°": 138, "principal_axes": [{"axis": "-0.48 0.09 0.88", "force_constant_eV/Å²": 63.2, "own_wavenumber_cm⁻¹": 1108, "quartiles_cm⁻¹": [390, 1450, 1450]}, {"axis": "0.51 -0.79 0.35", "force_constant_eV/Å²": 6.93, "own_wavenumber_cm⁻¹": 367, "quartiles_cm⁻¹": [240, 390, 430]}, {"axis": "0.72 0.61 0.33", "force_constant_eV/Å²": 2.0, "own_wavenumber_cm⁻¹": 197, "quartiles_cm⁻¹": [180, 190, 200]}]}], "bonds_by_method_Å": {"N#1–O#2": {"r²SCAN": 1.259, "HSE06": 1.242, "PBEsol": 1.27, "RPBE": 1.28}}, "host_crystal": {"primitive_cell_Å": ["4.9192 0.0000 0.0000", "-2.4596 4.2602 0.0000", "0.0000 0.0000 5.4160"], "supercell_matrices": {"72 sites": [[-1, -2, -1], [1, 2, -1], [2, 0, -1]]}}, "run_times": ["r²SCAN relaxation, force constants and local modes, in VASP, in the small cell (72 atoms): 2,732 s on 16 vCPUs (AMD EPYC).", "HSE06 relaxation and displacements, in VASP, in the small cell (72 atoms): 3,782 s on 32 vCPUs (AMD EPYC).", "PBEsol relaxation and displacements, in VASP, in the small cell (72 atoms): 1,252 s on 16 vCPUs (AMD EPYC).", "RPBE relaxation and displacements, in VASP, in the small cell (72 atoms): 724 s on 16 vCPUs (AMD EPYC).", "r²SCAN single point at another spin, in VASP, in the small cell, 2 runs (72 atoms): 98 to 173 s each on 16 vCPUs (Intel Xeon)."]}